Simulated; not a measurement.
{"formula": "La2Pt6P3", "space_group": "I4_1/amd", "property": "Bader charges", "method": {"name": "r²SCAN, with Bader's analysis of the density", "program": "our DFT code", "known_error": "In our tests on over 100 crystals, our DFT code's and VASP's mean charges of an element differed by 0.01 e in the median, and by about 0.3 e at most, in perchlorates, where our DFT code's match a calculation with all the electrons."}, "notes": ["Sites are numbered by element in the order of the structure's list, and are given only where an element's atoms differ by 0.05 e or more.", "A Bader charge is not an oxidation state: in a salt it's usually smaller, and in an alloy it also counts how the atoms share the space.", "Our own script averages the atoms' charges, and gives any maximum of the density on a bond between two like atoms of a non-metal or metalloid to those atoms.", "Electrons between the atoms, as in an electride, count as an atom's unless the density has a maximum there.", "The values leave out spin–orbit coupling."], "values": {"mean_charges_e": {"La": 1.71, "Pt": -0.5, "P": -0.13}, "charges_of_unlike_sites_e": {"Pt1": -0.78, "Pt2": -0.36, "Pt3": -0.37, "P1": -0.38, "P2": -0.01}, "mean_basin_volumes_Å3": {"La": 19.1, "Pt": 19.9, "P": 14.2}}, "structure": {"origin_choice": 2, "cell": {"a": 4.168, "c": 46.158}, "sites": [["La", "8e", 0, 0.25, 0.1746], ["Pt", "8e", 0, 0.25, 0.1001], ["Pt", "8e", 0, 0.25, 0.2739], ["Pt", "8e", 0, 0.25, 0.7718], ["P", "4a", 0, 0.75, 0.125], ["P", "8e", 0, 0.25, 0.048]], "relaxed_in": "r²SCAN", "starting_structure": "a guess, made by putting other elements into another crystal's structure, and relaxing or resizing it with learned potentials"}, "ground_state": {"method": "r²SCAN", "program": "our DFT code", "energy_above_hull_meV_per_atom": 17, "magnetic_order": "none"}, "run_times": {"this_property": ["Our DFT code, r²SCAN single point with Bader charges (22 atoms, 288 k-points): 32 s on 16 vCPUs (Intel Xeon)."]}}